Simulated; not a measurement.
{"formula": "Cu11Ga", "space_group": "Cmmm", "property": "orbital make-up of the electronic states", "method": {"name": "r²SCAN, with Löwdin's projections of the states", "program": "our DFT code", "known_error": "In our tests on 61 crystals, our DFT code and VASP agreed within 0.05 eV on a centre and 1 point on a share nine times in ten, but another choice of orbitals often changes a share by 10 to 60% of itself, and typically moves a centre by 0.1 eV, or by 0.3 for an early metal's d and 0.7 for a metal's p."}, "notes": ["Our DFT code projects the states on free atoms' orbitals, made orthogonal by Löwdin's method, and our own script averages over energy, so counts and shares are approximate.", "A shell's centre is the mean energy of the middle 80% of its filled states, over all its element's atoms, and its marks are the means around their 10% and 90% points. Its count includes its share of the bonds, so a formally empty shell has one too.", "Energies are from the Fermi level, and states are counted down to −12 eV, or −17 for Ga 4s and Ga 4p. A shell may have gaps between its marks, so its centre is a mean and needn't be a level. Weight in a distant band can pull a mark far out, and the centre too.", "Densities of states are of both spins, and are converged to about 5%, except beside narrow peaks and in dips. Those at the Fermi level are averaged over about 0.1 eV, so beside a steep edge they take in its tail."], "caution": "Some of these results are doubtful; see the notes after them.", "structure": {"cell": {"a": 3.615, "b": 10.785, "c": 7.19}, "sites": [["Cu", "2a", 0, 0, 0], ["Cu", "4i", 0, 0.3333, 0], ["Cu", "4j", 0, 0.3322, 0.5], ["Cu", "4l", 0, 0.5, 0.2459], ["Cu", "8n", 0, 0.1677, 0.2474], ["Ga", "2d", 0, 0, 0.5]], "relaxed_in": "r²SCAN", "starting_structure": "a guess, made by putting other elements into another crystal's structure, and relaxing or resizing it with learned potentials"}, "values": {"filled_shells": {"Cu 3d": {"electrons_per_atom": 9.8, "centre_eV": -3.14, "lower_mark_eV": -4.7, "upper_mark_eV": -1.9}, "Ga 4s": {"electrons_per_atom": 1.4, "centre_eV": -7.23, "lower_mark_eV": -10.1, "upper_mark_eV": -1.2}, "Ga 4p": {"electrons_per_atom": 2.9, "centre_eV": -4.24, "lower_mark_eV": -7.5, "upper_mark_eV": -0.6}}, "states_at_the_fermi_level_per_eV_per_atom": 0.3, "mean_states_per_eV_per_atom_in_ranges_from_the_fermi_level": {"−1.5 to 0 eV": 0.35, "−0.3 to 0 eV": 0.3, "0 to 0.3 eV": 0.29, "0 to 1.5 eV": 0.26}, "shares_at_the_fermi_level_percent": {"Cu 3d": 32, "Ga 4p": 13, "Ga 4s": 3, "the rest": 52}, "states_at_the_fermi_level_per_eV_per_atom_of_its_element": {"Cu 3d": 0.11, "Ga 4s": 0.12, "Ga 4p": 0.47}}, "ground_state": {"method": "r²SCAN", "program": "our DFT code", "energy_above_hull_meV_per_atom": 4, "magnetic_order": "none"}, "notes_on_the_results": {"notes": ["Within 1.5 eV of the Fermi level the density of states, per eV and atom and averaged over about 0.1 eV, is highest (0.46) at the lower end of that range. Within 1.5 eV of the Fermi level it is lowest (0.23) at +1.40 eV.", "The rest of the states lies in shells that aren't named, such as most elements' outer s, or in no orbital, as between the atoms. At the Fermi level it is so large that the named shells are a poor description. Most metals' empty p shells aren't projected on, so their neighbours' counts and shares take in part of that weight."]}, "run_times": {"this_property": ["Our DFT code, r²SCAN single point with density of states (12 atoms, 500 k-points, 3,249-point k-mesh for the density of states): 50 s on 16 vCPUs (AMD EPYC)."]}}